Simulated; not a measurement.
{"series": "The size of Zr on a site of Si in crystals with a gap, at the charge 0", "what_changes": "the host", "about": "These values are gathered from the members' own records, and the series may have further members that aren't given here. A pair of members is compared in the methods that have both. The methods disagree on it if two put it in opposite orders, each by more than any stated margin, and it's otherwise too close to tell if one is within that margin. Signs are counted likewise. A percentage is null where the mean size is within the margin. Agreement between methods doesn't show that they're right.", "quantities": [{"quantity": "the relaxation volume, in Å³", "methods_and_checks": ["Plane-wave PAW DFT, from supercells' stresses, with each method on its own lattice. Against measurements, and as a share of their mean size, HSE06 missed the volumes of 12 dopants in Si, Ge, GaAs and diamond by 20% on average, the pressure shifts of 16 levels in Si, Ge, GaAs and InP by 19%, and the traceless dipoles of 6 defects in Si and diamond by 26%, with every clear sign right. Most of those levels' shifts are largely the band's own. No other host was checked, and so no oxide or nitride."], "members": [{"member": "4H-SiC", "HSE06": 10.6, "DD-r²SCAN": 10.7, "r²SCAN": 10.8}, {"member": "SiGe ordered as zinc blende", "HSE06": 7.3, "DD-r²SCAN": 8.2, "r²SCAN": 8.0}, {"member": "silicon", "HSE06": 6.2, "DD-r²SCAN": 6.8, "r²SCAN": 6.6}, {"member": "α-quartz", "note": "This volume may depend on the supercell."}, {"member": "β-Si3N4", "HSE06": 12.6, "DD-r²SCAN": 12.6, "r²SCAN": 12.8}]}]}